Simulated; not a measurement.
{"material": "R-3m B₆O(10-11) on C2/c Li₃TaO₄(010)", "family": "junctions of semiconductors and insulators", "design": {"substrate": "Li3TaO4", "film": "B6O", "fit": 1}, "method": "One abrupt interface between two stoichiometric slabs in vacuum, at 0 K, with the film strained to the substrate. Indices are on the axes of each space group's standard setting. Each crystal was relaxed beforehand in r²SCAN+rVV10 in VASP. The learned potential PET-MAD ranked its faces and endings, and with D3 chose the arrangement, and but for magnetic metals and some other magnets set the film's thinning and inner displacements and each slab's far face, which DFT holds as they are. r²SCAN+rVV10 in our DFT code (PAW, 480 eV, dipole correction) relaxed up to 6 Å on each side of the interface, and the same atoms of each slab alone, for up to three pairs of endings. The values are those of the pair with the highest work of separation less the cost of its two cuts, which is the potential's less what the bare slabs gain in DFT. Band edges are those of the unstrained bulk crystals in HSE06, plus any spin–orbit shift from r²SCAN in VASP, lined up by the atoms' potentials in each slab's middle, and followed to the interface along any field there.", "check_against_measurements": {"summary": "The valence offsets were compared with published measurements on 103 pairs, whatever face was measured, and the conduction offsets on 40, many of them derived from measured gaps. They were 0.91 and 0.93 eV off (root mean square). Half of the valence offsets were within 0.38 eV, but 19 missed by over 1 eV, and the worst by 3.9 eV. Sorted afterwards, those with a face that is said to be made neutral by a partly filled plane, or with a warning of a field, did no better than predicting no change, and those with a gap of over 6 eV were about 1.2 eV off. The work and the dipole are unchecked. About a fifth of the library was added after this comparison: most of its magnets, ordered alloys and semimetals, every crystal of over 24 atoms, and those with Pr, Nd or a noble gas.", "properties": {"valence offset": {"bar": "missed, with a mean error in a change of 0.92 eV, against a bar of 0.35 and 1.76 for predicting no change", "least_change_taken_as_resolved": "0.95 eV"}, "conduction offset": {"bar": "missed, with a mean error in a change of 0.70 eV, against a bar of 0.35 and 1.42 for predicting no change", "least_change_taken_as_resolved": "0.95 eV"}}}, "warnings": ["Only those faces of Li₃TaO₄ that have small cells were tried, so it may have one of lower energy.", "Nothing tests how far the two crystals would react in time, or whether this interface could be grown. Other faces, endings or oxygen contents can give very different values."], "caution": "Some of these results are doubtful; see the notes after them.", "substrate": {"formula": "Li3TaO4", "space_group": "C2/c", "lattice_lengths_A": [8.431, 8.459, 9.246], "face": "(010)", "cells_in_the_ending": 1, "outer_planes_before_relaxing": "Li₆O₈, Ta₂ at 0.3 Å, Li₄Ta₂O₈ at 2.3 Å, Li₂ at 2.5 Å", "on_the_relaxed_bare_face": "each element's outermost atom lies at a depth of 0.0 Å for O, 0.1 Å for Li and 0.4 Å for Ta", "hse06_gap_eV": 6.16, "r2scan_rvv10_gap_without_spin_orbit_coupling_eV": 5.12, "spin_orbit_coupling_included": true, "bare_ionisation_energy_eV": 7.35, "bare_electron_affinity_eV": 1.19}, "film": {"formula": "B6O", "space_group": "R-3m", "lattice_lengths_A": [5.373, 5.373, 12.259], "face": "(10-11)", "cells_in_the_ending": 1, "outer_planes_before_relaxing": "B₂O, B₂ at 0.8 Å, B₄ at 1.6 Å, B₂ at 2.5 Å", "on_the_relaxed_bare_face": "each element's outermost atom lies at a depth of 0.0 Å for O and 0.3 Å for B", "note": "The lattice lengths are the unstrained crystal's, and the bare levels the strained film's.", "hse06_gap_eV": 2.8, "r2scan_rvv10_gap_without_spin_orbit_coupling_eV": 2.11, "spin_orbit_coupling_included": false, "bare_ionisation_energy_eV": 6.73, "bare_electron_affinity_eV": 3.93}, "fit": "3 cells of B₆O(10-11) on 1 of Li₃TaO₄(010), with [10-1-2] along [100], in 69.4 Å² and 328 atoms; the film is strained by +2.1% and −3.6% in the plane and +0.1% along its normal", "values": {"valence_offset_eV": 2.69, "conduction_offset_eV": -0.67, "work_of_separation_J_per_m2": 1.8, "shortest_distance_across_A": 1.44, "interface_dipole_eV": 2.07, "alignment": "straddling (type I), with the lower conduction edge in B₆O and the higher valence edge in B₆O"}, "standard_errors": {}, "definitions": {"valence_offset_eV": "The film's valence edge less the substrate's.", "conduction_offset_eV": "The film's conduction edge less the substrate's.", "work_of_separation_J_per_m2": "The energy to part the interface into two relaxed slabs, with the film still strained.", "shortest_distance_across_A": "The shortest distance between an atom of the substrate and one of the film.", "interface_dipole_eV": "How far joining raises the film's levels against the substrate's, from where a common vacuum level puts them."}, "search": ["the learned potential PET-MAD, with D3's dispersion, relaxed 32 placings, and has a work of separation of 2.05 J/m² for this one", "Li₃TaO₄ ends, before relaxing and in one cell of its face, in Li₆O₈, Ta₂ at 0.3 Å, Li₄Ta₂O₈ at 2.3 Å, Li₂ at 2.5 Å", "B₆O ends, before relaxing and in one cell of its face, in B₂O, B₂ at 0.8 Å, B₄ at 1.6 Å, B₂ at 2.5 Å"], "other_endings": [], "bonding": "shortest distance across 1.44 Å (B–O, the film's atom first); contacts within 1.17 times their covalent radii and 0.7 Å of both atoms' shortest: B–O 4.3 per nm² at 1.44–1.47 Å, O–Li 4.3 per nm² at 1.87–2.07 Å, O–Ta 1.4 per nm² at 2.27 Å, B–Li 2.9 per nm² at 2.36–2.46 Å, B–Ta 1.4 per nm² at 2.83 Å", "structure": {"cell_A": [[8.431, 0.0, 0.0], [4.212, 8.231, 0.0], [0.0, 0.0, 51.2]], "symbols": "Li Li O O Li Li Li Li O O O O O O Ta Ta Ta Ta O O O O O O Li Li Li Li O O Li Li Li Li O O Li Li Li Li O O O O O O Ta Ta Ta Ta O O O O O O Li Li Li Li O O Li Li Li Li O O Li Li Li Li O O O O O O Ta Ta Ta Ta O O O O O O Li Li Li Li O O Li Li Li Li O O Li Li Li Li O O O O O O Ta Ta Ta Ta O O O O O O Li Li Li Li O O Li Li Li Li O O Li Li Li Li O O O O O O Ta Ta Ta Ta O O O O O O Li Li Li Li O O Li Li O B B B B B B B B B B B B O O B B B B B B B B B B B B O O B B B B B B B B B B B B O O B B B B B B B B B B B B O O B B B B B B B B B B B B O O B B B B B B B B B B B B O O B B B B B B B B B B B B O O B B B B B B B B B B B B O O B B B B B B B B B B B B O O B B B B B B B B B B B B O O B B B B B B B B B B B B O O B B B B B B B B B B B B O", "substrate_atoms": 160, "positions_from_the_learned_potential_A": [[6.57, 5.16, 6.84], [8.19, 7.19, 6.85], [2.11, 3.24, 6.76], [8.43, 0.87, 6.75], [4.23, 3.2, 6.82], [6.31, 0.91, 6.83], [2.05, 1.21, 6.86], [8.49, 2.89, 6.86], [4.04, 5.24, 6.8], [10.71, 7.1, 6.81], [6.19, 7.08, 6.87], [8.57, 5.26, 6.87], [4.18, 0.96, 7.01], [6.36, 3.15, 7.01], [4.32, 7.25, 7.12], [10.43, 5.09, 7.12], [4.06, 1.04, 8.86], [6.47, 3.08, 8.86], [4.23, 7.24, 8.97], [10.52, 5.1, 8.97], [2.19, 1.09, 9.03], [8.35, 3.03, 9.03], [4.34, 3.0, 9.03], [6.2, 1.12, 9.03], [6.33, 7.12, 9.05], [8.42, 5.23, 9.04], [4.18, 5.05, 9.12], [10.57, 7.3, 9.11], [6.31, 5.05, 9.15], [8.44, 7.3, 9.15], [1.92, 3.07, 9.21], [8.62, 1.04, 9.22], [10.71, 5.15, 10.98], [4.04, 7.2, 10.98], [6.34, 3.19, 11.02], [4.2, 0.93, 11.02], [8.48, 3.17, 11.07], [2.06, 0.95, 11.07], [6.32, 1.13, 11.12], [4.22, 2.99, 11.12], [8.3, 5.24, 11.13], [6.45, 7.11, 11.13], [10.45, 7.15, 11.14], [4.3, 5.2, 11.14], [8.42, 0.98, 11.22], [2.12, 3.14, 11.22], [8.57, 7.21, 11.28], [6.18, 5.14, 11.28], [8.29, 1.03, 13.1], [2.25, 3.09, 13.1], [8.44, 7.25, 13.16], [6.31, 5.09, 13.16], [6.41, 1.08, 13.24], [4.13, 3.03, 13.24], [8.55, 2.99, 13.26], [1.98, 1.12, 13.26], [10.54, 7.1, 13.27], [4.21, 5.24, 13.27], [8.37, 5.06, 13.31], [6.38, 7.29, 13.31], [10.52, 5.05, 13.38], [4.23, 7.3, 13.38], [6.15, 3.08, 13.44], [4.39, 1.03, 13.44], [6.5, 5.15, 15.18], [8.25, 7.2, 15.18], [2.12, 3.18, 15.24], [8.42, 0.94, 15.24], [4.27, 3.17, 15.3], [6.26, 0.95, 15.3], [2.1, 1.13, 15.35], [8.44, 2.99, 15.35], [4.09, 5.24, 15.36], [10.66, 7.11, 15.36], [6.23, 7.15, 15.37], [8.51, 5.2, 15.37], [4.2, 0.98, 15.45], [6.33, 3.14, 15.45], [4.36, 7.21, 15.51], [10.39, 5.14, 15.51], [4.07, 1.03, 17.33], [6.47, 3.09, 17.33], [4.23, 7.25, 17.39], [10.52, 5.09, 17.39], [2.19, 1.08, 17.47], [8.34, 3.03, 17.47], [4.34, 2.99, 17.49], [6.2, 1.12, 17.49], [6.33, 7.1, 17.49], [8.42, 5.24, 17.49], [4.16, 5.06, 17.54], [10.59, 7.29, 17.54], [6.31, 5.05, 17.61], [8.44, 7.3, 17.61], [1.93, 3.08, 17.67], [8.6, 1.03, 17.67], [10.71, 5.15, 19.41], [4.04, 7.2, 19.41], [6.34, 3.18, 19.47], [4.2, 0.94, 19.47], [8.49, 3.17, 19.53], [2.05, 0.95, 19.53], [6.32, 1.13, 19.58], [4.22, 2.99, 19.58], [8.3, 5.24, 19.59], [6.45, 7.11, 19.59], [10.45, 7.15, 19.6], [4.3, 5.2, 19.6], [8.42, 0.98, 19.68], [2.12, 3.14, 19.68], [8.57, 7.21, 19.74], [6.18, 5.14, 19.74], [8.29, 1.02, 21.56], [2.24, 3.11, 21.56], [8.44, 7.33, 21.62], [6.31, 5.06, 21.61], [6.41, 1.12, 21.75], [4.12, 3.0, 21.75], [8.56, 2.99, 21.72], [1.98, 1.13, 21.72], [10.55, 7.1, 21.71], [4.19, 5.22, 21.7], [8.39, 5.05, 21.73], [6.37, 7.31, 21.71], [10.51, 5.06, 21.81], [4.21, 7.3, 21.8], [6.13, 3.09, 21.87], [4.41, 1.08, 21.58], [6.57, 5.16, 23.49], [8.17, 7.23, 23.6], [2.1, 3.21, 23.69], [8.44, 0.91, 23.7], [4.2, 3.25, 23.86], [6.31, 0.82, 23.78], [2.09, 1.12, 23.7], [8.49, 2.99, 23.81], [4.06, 5.22, 23.81], [10.66, 7.12, 23.79], [6.25, 7.08, 23.72], [8.48, 5.25, 23.78], [3.83, 0.82, 24.47], [6.36, 3.26, 24.0], [4.4, 7.15, 23.92], [10.33, 5.18, 23.97], [4.11, 1.17, 26.24], [6.54, 2.99, 25.81], [4.31, 7.23, 25.79], [10.47, 5.2, 25.84], [2.42, 1.65, 27.06], [8.4, 2.9, 25.86], [4.47, 3.09, 25.97], [6.18, 1.08, 25.91], [6.08, 6.95, 26.7], [8.53, 5.15, 26.64], [3.97, 5.04, 26.11], [10.82, 7.19, 26.17], [6.56, 4.61, 26.99], [8.04, 7.51, 26.98], [10.16, 3.44, 26.57], [8.47, 0.93, 26.13], [4.61, 7.18, 44.45], [9.62, 7.18, 44.18], [8.02, 7.18, 44.2], [8.82, 5.67, 43.77], [4.61, 0.46, 43.77], [10.27, 8.08, 42.87], [10.27, 6.29, 42.87], [7.38, 6.29, 42.87], [7.38, 8.07, 42.87], [4.59, 0.38, 42.0], [8.8, 5.75, 42.0], [9.67, 7.18, 41.46], [7.92, 7.18, 41.44], [4.61, 7.18, 41.26], [10.38, 7.18, 40.15], [7.09, 7.18, 39.98], [5.32, 7.18, 39.96], [6.19, 5.75, 39.41], [1.98, 0.38, 39.41], [7.62, 8.07, 38.54], [7.62, 6.29, 38.54], [4.75, 0.81, 38.53], [8.96, 5.33, 38.53], [1.96, 0.38, 37.66], [6.17, 5.76, 37.66], [7.05, 7.18, 37.11], [5.28, 7.18, 37.08], [10.42, 7.18, 36.92], [7.76, 7.18, 35.79], [4.46, 7.18, 35.63], [11.12, 7.18, 35.6], [3.57, 0.26, 35.05], [7.79, 5.86, 35.05], [9.21, 5.33, 34.18], [5.0, 0.8, 34.18], [10.56, 6.29, 34.17], [10.55, 8.07, 34.17], [7.77, 5.87, 33.3], [3.55, 0.27, 33.3], [4.43, 7.18, 32.75], [11.09, 7.18, 32.73], [7.8, 7.18, 32.56], [5.15, 7.18, 31.45], [10.24, 7.18, 31.3], [8.48, 7.18, 31.23], [9.35, 5.76, 30.69], [5.15, 0.38, 30.72], [10.8, 8.07, 29.88], [10.79, 6.31, 29.87], [7.91, 6.3, 29.77], [7.93, 8.08, 29.82], [5.2, 0.41, 28.99], [9.4, 5.73, 28.93], [10.27, 7.2, 28.52], [8.54, 7.24, 28.34], [5.16, 7.18, 28.3], [4.61, 1.69, 44.45], [1.19, 1.69, 44.18], [8.02, 1.69, 44.2], [0.39, 0.18, 43.77], [8.82, 3.2, 43.77], [1.84, 2.59, 42.87], [1.84, 0.8, 42.87], [7.38, 0.8, 42.87], [7.38, 2.58, 42.87], [8.8, 3.13, 42.0], [0.37, 0.26, 42.0], [1.25, 1.69, 41.46], [7.92, 1.69, 41.44], [4.61, 1.69, 41.26], [1.95, 1.69, 40.15], [7.09, 1.69, 39.98], [5.32, 1.69, 39.96], [6.2, 0.26, 39.41], [6.2, 3.12, 39.41], [7.62, 2.58, 38.54], [7.62, 0.8, 38.54], [8.97, 3.55, 38.53], [4.75, 8.07, 38.53], [6.18, 3.12, 37.66], [6.17, 0.27, 37.66], [7.06, 1.7, 37.11], [5.28, 1.7, 37.08], [1.99, 1.7, 36.92], [7.76, 1.69, 35.79], [4.47, 1.69, 35.63], [2.69, 1.69, 35.6], [7.79, 3.01, 35.05], [7.79, 0.38, 35.05], [5.0, 8.07, 34.18], [9.21, 3.54, 34.18], [2.13, 0.81, 34.17], [2.13, 2.58, 34.17], [7.77, 0.38, 33.3], [7.77, 3.01, 33.3], [4.43, 1.7, 32.75], [2.66, 1.7, 32.73], [7.8, 1.7, 32.56], [5.14, 1.7, 31.44], [1.84, 1.7, 31.26], [8.51, 1.7, 31.27], [0.96, 0.27, 30.72], [9.37, 3.13, 30.71], [2.35, 2.59, 29.83], [2.37, 0.81, 29.83], [7.93, 0.81, 29.87], [7.91, 2.58, 29.83], [9.33, 3.17, 28.96], [0.9, 0.21, 28.97], [1.8, 1.68, 28.37], [8.51, 1.69, 28.55], [5.06, 1.68, 28.25], [8.82, 4.44, 44.45], [5.41, 4.44, 44.18], [3.8, 4.44, 44.2], [4.61, 2.92, 43.77], [4.6, 5.95, 43.77], [6.05, 5.33, 42.87], [6.05, 3.54, 42.87], [3.16, 3.54, 42.87], [3.16, 5.33, 42.87], [4.59, 5.87, 42.0], [4.59, 3.0, 42.0], [5.46, 4.44, 41.46], [3.7, 4.44, 41.44], [8.82, 4.44, 41.26], [6.16, 4.44, 40.15], [2.87, 4.44, 39.98], [9.53, 4.44, 39.96], [1.98, 3.01, 39.41], [10.41, 5.86, 39.41], [3.41, 5.33, 38.54], [3.4, 3.54, 38.54], [4.75, 6.29, 38.53], [4.75, 2.58, 38.53], [10.39, 5.87, 37.66], [1.96, 3.01, 37.66], [2.84, 4.44, 37.11], [9.5, 4.44, 37.08], [6.21, 4.44, 36.92], [3.54, 4.44, 35.79], [8.68, 4.44, 35.63], [6.91, 4.44, 35.6], [3.57, 5.75, 35.05], [3.57, 3.12, 35.05], [5.0, 2.58, 34.18], [4.99, 6.29, 34.18], [6.34, 3.55, 34.17], [6.34, 5.33, 34.17], [3.55, 3.12, 33.3], [3.55, 5.76, 33.3], [8.65, 4.44, 32.75], [6.88, 4.44, 32.73], [3.58, 4.44, 32.56], [9.34, 4.45, 31.44], [6.06, 4.44, 31.25], [4.29, 4.44, 31.27], [5.16, 3.01, 30.7], [5.17, 5.87, 30.72], [6.57, 5.33, 29.8], [6.56, 3.55, 29.79], [3.68, 3.56, 29.85], [3.69, 5.34, 29.88], [5.09, 5.93, 28.97], [5.1, 2.98, 28.94], [5.97, 4.48, 28.34], [4.26, 4.46, 28.55], [9.38, 4.43, 28.24]], "relaxed_positions_A": [[6.57, 5.16, 6.84], [8.19, 7.19, 6.85], [2.11, 3.24, 6.76], [8.43, 0.87, 6.75], [4.23, 3.2, 6.82], [6.31, 0.91, 6.83], [2.05, 1.21, 6.86], [8.49, 2.89, 6.86], [4.04, 5.24, 6.8], [10.71, 7.1, 6.81], [6.19, 7.08, 6.87], [8.57, 5.26, 6.87], [4.18, 0.96, 7.01], [6.36, 3.15, 7.01], [4.32, 7.25, 7.12], [10.43, 5.09, 7.12], [4.06, 1.04, 8.86], [6.47, 3.08, 8.86], [4.23, 7.24, 8.97], [10.52, 5.1, 8.97], [2.19, 1.09, 9.03], [8.35, 3.03, 9.03], [4.34, 3.0, 9.03], [6.2, 1.12, 9.03], [6.33, 7.12, 9.05], [8.42, 5.23, 9.04], [4.18, 5.05, 9.12], [10.57, 7.3, 9.11], [6.31, 5.05, 9.15], [8.44, 7.3, 9.15], [1.92, 3.07, 9.21], [8.62, 1.04, 9.22], [10.71, 5.15, 10.98], [4.04, 7.2, 10.98], [6.34, 3.19, 11.02], [4.2, 0.93, 11.02], [8.48, 3.17, 11.07], [2.06, 0.95, 11.07], [6.32, 1.13, 11.12], [4.22, 2.99, 11.12], [8.3, 5.24, 11.13], [6.45, 7.11, 11.13], [10.45, 7.15, 11.14], [4.3, 5.2, 11.14], [8.42, 0.98, 11.22], [2.12, 3.14, 11.22], [8.57, 7.21, 11.28], [6.18, 5.14, 11.28], [8.29, 1.03, 13.1], [2.25, 3.09, 13.1], [8.44, 7.25, 13.16], [6.31, 5.09, 13.16], [6.41, 1.08, 13.24], [4.13, 3.03, 13.24], [8.55, 2.99, 13.26], [1.98, 1.12, 13.26], [10.54, 7.1, 13.27], [4.21, 5.24, 13.27], [8.37, 5.06, 13.31], [6.38, 7.29, 13.31], [10.52, 5.05, 13.38], [4.23, 7.3, 13.38], [6.15, 3.08, 13.44], [4.39, 1.03, 13.44], [6.5, 5.15, 15.18], [8.25, 7.2, 15.18], [2.12, 3.18, 15.24], [8.42, 0.94, 15.24], [4.27, 3.17, 15.3], [6.26, 0.95, 15.3], [2.1, 1.13, 15.35], [8.44, 2.99, 15.35], [4.09, 5.24, 15.36], [10.66, 7.11, 15.36], [6.23, 7.15, 15.37], [8.51, 5.2, 15.37], [4.2, 0.98, 15.45], [6.33, 3.14, 15.45], [4.36, 7.21, 15.51], [10.39, 5.14, 15.51], [4.07, 1.03, 17.33], [6.47, 3.09, 17.33], [4.23, 7.25, 17.39], [10.52, 5.09, 17.39], [2.19, 1.08, 17.47], [8.34, 3.03, 17.47], [4.34, 2.99, 17.49], [6.2, 1.12, 17.49], [6.33, 7.1, 17.49], [8.42, 5.24, 17.49], [4.16, 5.06, 17.54], [10.59, 7.29, 17.54], [6.31, 5.05, 17.61], [8.44, 7.3, 17.61], [1.93, 3.08, 17.67], [8.6, 1.03, 17.67], [10.71, 5.15, 19.41], [4.04, 7.2, 19.41], [6.34, 3.18, 19.47], [4.2, 0.94, 19.47], [8.49, 3.17, 19.53], [2.05, 0.95, 19.53], [6.32, 1.13, 19.58], [4.22, 2.99, 19.58], [8.3, 5.24, 19.59], [6.45, 7.11, 19.59], [10.45, 7.15, 19.6], [4.3, 5.2, 19.6], [8.42, 0.98, 19.68], [2.12, 3.14, 19.68], [8.57, 7.21, 19.74], [6.18, 5.14, 19.74], [8.29, 1.03, 21.57], [2.25, 3.13, 21.58], [8.44, 7.32, 21.61], [6.31, 5.03, 21.61], [6.4, 1.1, 21.73], [4.13, 3.01, 21.73], [8.55, 3.0, 21.72], [1.99, 1.14, 21.7], [10.56, 7.11, 21.74], [4.2, 5.21, 21.73], [8.38, 5.05, 21.77], [6.36, 7.31, 21.72], [10.53, 5.07, 21.82], [4.22, 7.3, 21.79], [6.13, 3.05, 21.91], [4.4, 1.08, 21.61], [6.53, 5.05, 23.59], [8.13, 7.24, 23.62], [2.11, 3.22, 23.67], [8.48, 0.92, 23.67], [4.31, 3.17, 23.99], [6.34, 0.91, 23.89], [2.05, 1.19, 23.67], [8.38, 3.01, 23.87], [4.1, 5.2, 23.88], [10.7, 7.11, 23.77], [6.24, 7.03, 23.66], [8.49, 5.26, 23.8], [3.7, 0.84, 24.47], [6.37, 3.0, 24.22], [4.42, 7.16, 23.93], [10.34, 5.18, 24.01], [4.0, 1.16, 26.25], [6.68, 2.77, 26.14], [4.41, 7.35, 25.78], [10.54, 5.23, 25.87], [2.23, 1.65, 27.06], [8.46, 3.09, 25.78], [4.43, 3.03, 26.06], [5.97, 0.89, 25.98], [5.98, 6.97, 26.81], [8.44, 5.14, 26.55], [4.06, 4.93, 25.95], [10.97, 7.32, 26.29], [6.47, 4.49, 27.11], [7.81, 7.47, 26.99], [10.15, 3.53, 26.67], [8.93, 1.09, 26.21], [4.36, 7.19, 44.48], [9.37, 7.2, 44.22], [7.77, 7.19, 44.23], [8.57, 5.68, 43.8], [4.36, 0.47, 43.81], [10.02, 8.09, 42.91], [10.02, 6.3, 42.91], [7.13, 6.3, 42.91], [7.13, 8.09, 42.91], [4.34, 0.4, 42.03], [8.56, 5.76, 42.03], [9.43, 7.19, 41.5], [7.67, 7.2, 41.47], [4.36, 7.19, 41.29], [10.13, 7.19, 40.18], [6.84, 7.19, 40.02], [5.07, 7.19, 39.99], [5.95, 5.76, 39.44], [1.74, 0.39, 39.44], [7.37, 8.08, 38.57], [7.37, 6.3, 38.57], [4.5, 0.82, 38.56], [8.72, 5.34, 38.56], [1.71, 0.39, 37.69], [5.92, 5.77, 37.69], [6.81, 7.2, 37.14], [5.04, 7.2, 37.12], [10.17, 7.2, 36.95], [7.51, 7.19, 35.82], [4.22, 7.19, 35.66], [10.88, 7.19, 35.64], [3.33, 0.28, 35.09], [7.54, 5.88, 35.08], [8.97, 5.34, 34.21], [4.75, 0.81, 34.22], [10.31, 6.31, 34.21], [10.31, 8.08, 34.21], [7.52, 5.88, 33.34], [3.3, 0.28, 33.34], [4.18, 7.2, 32.79], [10.84, 7.2, 32.76], [7.55, 7.2, 32.6], [4.88, 7.2, 31.47], [10.01, 7.19, 31.33], [8.22, 7.19, 31.26], [9.11, 5.76, 30.72], [4.91, 0.39, 30.75], [10.56, 8.09, 29.91], [10.55, 6.31, 29.9], [7.68, 6.31, 29.79], [7.68, 8.09, 29.83], [4.94, 0.43, 29.03], [9.15, 5.72, 28.95], [10.01, 7.21, 28.56], [8.29, 7.25, 28.35], [4.9, 7.19, 28.32], [4.36, 1.71, 44.48], [0.94, 1.71, 44.22], [7.77, 1.71, 44.23], [0.15, 0.19, 43.8], [8.57, 3.22, 43.81], [1.59, 2.6, 42.91], [1.59, 0.81, 42.91], [7.13, 0.81, 42.91], [7.13, 2.6, 42.91], [8.56, 3.14, 42.03], [0.13, 0.27, 42.03], [1.0, 1.71, 41.5], [7.67, 1.71, 41.47], [4.36, 1.71, 41.29], [1.7, 1.7, 40.18], [6.84, 1.7, 40.02], [5.07, 1.71, 39.99], [5.95, 0.28, 39.44], [5.95, 3.13, 39.44], [7.38, 2.6, 38.57], [7.37, 0.81, 38.57], [8.72, 3.56, 38.56], [4.5, 8.08, 38.56], [5.93, 3.14, 37.69], [5.93, 0.28, 37.69], [6.81, 1.71, 37.14], [5.04, 1.71, 37.12], [1.74, 1.71, 36.95], [7.51, 1.7, 35.82], [4.22, 1.7, 35.66], [2.45, 1.71, 35.64], [7.54, 3.02, 35.09], [7.54, 0.39, 35.08], [4.75, 8.08, 34.21], [8.96, 3.56, 34.22], [1.88, 0.82, 34.21], [1.88, 2.6, 34.21], [7.52, 0.39, 33.34], [7.52, 3.03, 33.34], [4.19, 1.71, 32.79], [2.41, 1.71, 32.76], [7.55, 1.71, 32.6], [4.89, 1.71, 31.48], [1.59, 1.71, 31.29], [8.24, 1.72, 31.27], [0.69, 0.3, 30.72], [9.11, 3.14, 30.71], [2.09, 2.59, 29.83], [2.1, 0.82, 29.82], [7.68, 0.84, 29.84], [7.67, 2.6, 29.82], [9.09, 3.17, 28.94], [0.64, 0.26, 28.95], [1.54, 1.69, 28.37], [8.14, 1.74, 28.33], [4.86, 1.69, 28.29], [8.58, 4.45, 44.48], [5.16, 4.45, 44.22], [3.55, 4.45, 44.23], [4.36, 2.94, 43.8], [4.36, 5.96, 43.81], [5.8, 5.35, 42.91], [5.81, 3.56, 42.91], [2.92, 3.56, 42.91], [2.92, 5.34, 42.91], [4.34, 5.88, 42.03], [4.34, 3.02, 42.03], [5.21, 4.45, 41.5], [3.46, 4.45, 41.47], [8.58, 4.45, 41.29], [5.92, 4.45, 40.18], [2.63, 4.45, 40.02], [9.29, 4.45, 39.99], [1.73, 3.02, 39.44], [10.16, 5.88, 39.44], [3.16, 5.34, 38.57], [3.16, 3.56, 38.57], [4.5, 6.31, 38.56], [4.5, 2.6, 38.56], [10.14, 5.88, 37.69], [1.71, 3.03, 37.69], [2.59, 4.45, 37.14], [9.25, 4.45, 37.12], [5.96, 4.45, 36.95], [3.29, 4.45, 35.82], [8.43, 4.45, 35.66], [6.66, 4.45, 35.64], [3.32, 5.76, 35.09], [3.33, 3.13, 35.08], [4.75, 2.6, 34.21], [4.75, 6.3, 34.22], [6.1, 3.56, 34.21], [6.09, 5.34, 34.21], [3.31, 3.14, 33.34], [3.3, 5.77, 33.34], [8.4, 4.45, 32.79], [6.63, 4.45, 32.76], [3.34, 4.45, 32.6], [9.09, 4.45, 31.46], [5.81, 4.45, 31.29], [4.02, 4.45, 31.3], [4.91, 3.01, 30.74], [4.91, 5.89, 30.75], [6.32, 5.34, 29.85], [6.32, 3.56, 29.86], [3.45, 3.56, 29.87], [3.46, 5.34, 29.9], [4.88, 5.95, 29.0], [4.88, 2.97, 28.98], [5.8, 4.46, 28.39], [4.08, 4.45, 28.61], [9.18, 4.46, 28.24]], "largest_force_eV_per_A": 0.037}, "notes_on_the_results": {"warnings": ["Alone, the slab of B₆O has states deep in its gap, as a face that isn't fully reconstructed does. Its bare levels, the dipole and the work may therefore be far from a real surface's, and so may the line-up where the crystals hardly bond.", "The joined cell has next to no gap in r²SCAN, so the offsets depend on how the states there are filled.", "The joined cell has rearranged, moving an atom of O in Li₃TaO₄ by 1.3 Å, and another search could end elsewhere."]}, "run_times": ["structure search with the learned potential PET-MAD and D3 (328 atoms): 1,159 s on 16 vCPUs (AMD EPYC).", "r²SCAN+rVV10 potentials and edges of a bulk crystal in our DFT code, 2 runs (14 to 32 atoms): 4 to 25 s each on 16 vCPUs (AMD EPYC).", "HSE06 band edges of a bulk crystal in our DFT code (32 atoms): 13 s on 60 vCPUs (AMD EPYC).", "HSE06 band edges of a bulk crystal in our DFT code (14 atoms): 8 s on 16 vCPUs (Intel Xeon).", "r²SCAN+rVV10 relaxation of a slab in our DFT code, 4 runs (160 to 328 atoms): 80 to 2,082 s each on 16 vCPUs (Intel Xeon).", "r²SCAN+rVV10 single point of a slab in our DFT code, 3 runs (160 to 328 atoms): 80 to 545 s each on 16 vCPUs (Intel Xeon)."]}